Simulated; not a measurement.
{"property": "energy of slip along a plane", "host": "GaSb", "host_structure": "zinc-blende", "slip": "slip by 1/2[1 -1 0] on (1 1 1), in the shuffle set", "condition": "2×10²⁰ free holes per cm³", "series": ["The slip by 1/2[1 -1 0] on (1 1 1), in the shuffle set in zinc-blende GaSb, by free carriers"], "definition": "It's the generalised stacking-fault energy: the excess over the perfect crystal, for each unit of area, as the crystal above a plane slips on that below. Its highest value is the unstable fault energy, and isn't a dislocation's Peierls barrier. On the straight path the atoms and the cell relax only along the normal. Its second half mirrors its first. On the free path they also relax sideways, at right angles to the vector. No atom relaxes along the vector, and the plane keeps its smallest cell, so a lower route may exist. The carriers have a uniform background of opposite charge in place of dopants, in the neutral crystal's lattice. The smearing weakens their binding, and a deep level can draw only on the carriers of this short cell.", "method": "r²SCAN, with plane waves and PAW, in a leaning periodic cell of 12 atoms with no vacuum, and one slip plane in its 21 Å. The learned potential PET-MAD mapped 165 shifts, up to 1.5 Å to either side of the straight path, in the unstrained neutral crystal. Its lowest route gave the free path's starts. The plane waves faded out smoothly about a cutoff of 360 eV, with Gaussian smearing of 0.1 eV, and energies are taken to zero width. It was relaxed on 9×9×1 (generalised) k-points, and its energy is on 19×19×2 (generalised). The DFT code's search for lower electronic states ran on each final structure, and included magnetic ones. HSE06, PBEsol and LDA repeated the highest points as single points on r²SCAN's structures, at 300, 300 and 300 eV. The structures were scaled by 0.997 for PBEsol and 0.986 for LDA, which brings the pure host to that functional's own volume. HSE06 took the coarser mesh, and its energies add r²SCAN's change from that to the finer one. There is no spin–orbit coupling, and no vibration or temperature. Neighbours are listed out to 3.24 Å, or to 1.22 times the nearest one's distance if that is more.", "known_errors": "The energy of slip hasn't been checked against measurements. Cells half as long again moved six curves' tops by 0.3% on average. A search on a wider grid, with about four times the points, found no lower unbroken path for any of 20 curves drawn at random. The effect of strain or of carriers hasn't been checked against measurements.", "doubts": ["Some of these results are doubtful; see the notes after them."], "geometry_r2SCAN": {"vector_in_the_printed_cells_ang": [2.168, -3.755, 0.0], "its_length_ang": 4.336, "gap_between_the_atomic_planes_ang": 2.655}, "straight_path": {"highest_energy_mJ_per_m2": {"r2SCAN": 1064, "HSE06": 1080, "PBEsol": 883, "LDA": 924}, "its_share_of_the_vector": 0.5, "steepest_slope_r2SCAN_GPa": 8.46, "curve_r2SCAN": {"share_of_the_vector": [0.062, 0.125, 0.188, 0.25, 0.312, 0.375, 0.438, 0.5], "energy_mJ_per_m2": [22.1, 89.0, 202, 362, 565, 792, 986, 1064], "restoring_stress_GPa": [1.64, 3.32, 5.04, 6.75, 8.1, 8.24, 5.35, 0.0], "expansion_along_the_normal_ang": [0.0, 0.0], "shortest_distance_across_the_plane_ang": ["Ga–Sb 2.66", "Ga–Sb 2.68", "Ga–Sb 2.70", "Ga–Sb 2.75", "Ga–Sb 2.83", "Ga–Sb 2.95", "Ga–Sb 3.11", "Ga–Sb 3.29"]}, "at_the_highest_point_r2SCAN": {"on_the_coarser_mesh_mJ_per_m2": 1061, "nearest_inequivalent_atoms": [{"element": "Ga", "height_ang": -4.89, "neighbours_ang": "3 Sb at 2.656, 1 Sb at 2.676", "bader_charge_e": 0.35}, {"element": "Sb", "height_ang": -2.21, "neighbours_ang": "1 Ga at 2.676, 3 Ga at 2.686", "bader_charge_e": -0.3}, {"element": "Ga", "height_ang": -1.24, "neighbours_ang": "3 Sb at 2.686", "bader_charge_e": 0.39}, {"element": "Sb", "height_ang": 1.24, "neighbours_ang": "3 Ga at 2.698", "bader_charge_e": -0.42}, {"element": "Ga", "height_ang": 2.24, "neighbours_ang": "1 Sb at 2.666, 3 Sb at 2.698", "bader_charge_e": 0.36}, {"element": "Sb", "height_ang": 4.91, "neighbours_ang": "3 Ga at 2.657, 1 Ga at 2.666", "bader_charge_e": -0.35}], "cell_ang": [[4.336, 0.0, 0.0], [2.168, 3.755, 0.0], [-1.084, 1.878, 21.332]], "atoms_ang": ["Sb 2.168 3.755 1.289", "Ga 2.168 1.252 2.173", "Sb 2.168 1.252 4.835", "Ga 4.336 2.504 5.722", "Sb 4.336 2.504 8.398", "Ga 2.168 3.755 9.372", "Sb 3.252 1.878 11.851", "Ga 1.084 3.129 12.856", "Sb 1.084 3.129 15.522", "Ga 3.252 4.381 16.411", "Sb 3.252 4.381 19.073", "Ga 3.252 1.878 19.960"]}}, "free_path": {"highest_energy_mJ_per_m2": {"r2SCAN": 989, "HSE06": 1011, "PBEsol": 801, "LDA": 836}, "its_share_of_the_vector": 0.5, "curve_r2SCAN": {"share_of_the_vector": [0.062, 0.125, 0.188, 0.25, 0.312, 0.375, 0.438, 0.5, 0.562, 0.625, 0.688, 0.75, 0.812, 0.875, 0.938], "energy_mJ_per_m2": [22.0, 88.7, 200, 356, 550, 759, 926, 989, 926, 759, 550, 356, 200, 88.7, 22.0], "restoring_stress_GPa": [1.64, 3.3, 4.95, 6.5, 7.61, 7.35, 4.4, 0.0, -4.4, -7.36, -7.61, -6.5, -4.95, -3.3, -1.64], "expansion_along_the_normal_ang": [0.0, 0.0, -0.03, -0.03, -0.03, -0.03, 0.0, 0.0], "move_to_the_side_ang": [0.0, -0.03, -0.08, -0.15, -0.26, -0.39, -0.55, -0.63, -0.55, -0.39, -0.26, -0.15, -0.08, -0.03, 0.0], "shortest_distance_across_the_plane_ang": ["Ga–Sb 2.66", "Ga–Sb 2.68", "Ga–Sb 2.70", "Ga–Sb 2.75", "Ga–Sb 2.82", "Ga–Sb 2.93", "Ga–Sb 3.07", "Ga–Sb 3.24", "Ga–Sb 3.07", "Ga–Sb 2.93", "Ga–Sb 2.82", "Ga–Sb 2.75", "Ga–Sb 2.70", "Ga–Sb 2.68", "Ga–Sb 2.66"]}, "at_the_highest_point_r2SCAN": {"on_the_coarser_mesh_mJ_per_m2": 984, "nearest_inequivalent_atoms": [{"element": "Ga", "height_ang": -4.83, "neighbours_ang": "2 Sb at 2.655, 1 Sb at 2.665, 1 Sb at 2.671", "bader_charge_e": 0.35}, {"element": "Sb", "height_ang": -2.17, "neighbours_ang": "1 Ga at 2.640, 1 Ga at 2.671, 2 Ga at 2.713", "bader_charge_e": -0.3}, {"element": "Ga", "height_ang": -1.19, "neighbours_ang": "1 Sb at 2.640, 2 Sb at 2.713, 2 Sb at 3.236", "bader_charge_e": 0.39}, {"element": "Sb", "height_ang": 1.19, "neighbours_ang": "1 Ga at 2.669, 2 Ga at 2.725, 2 Ga at 3.236", "bader_charge_e": -0.42}, {"element": "Ga", "height_ang": 2.22, "neighbours_ang": "1 Sb at 2.659, 1 Sb at 2.669, 2 Sb at 2.725", "bader_charge_e": 0.36}, {"element": "Sb", "height_ang": 4.87, "neighbours_ang": "4 Ga at 2.658", "bader_charge_e": -0.35}], "cell_ang": [[4.336, 0.0, 0.0], [2.168, 3.755, 0.0], [-1.628, 1.564, 21.237]], "atoms_ang": ["Sb 2.339 3.854 1.334", "Ga 2.340 1.351 2.220", "Sb 2.370 1.368 4.880", "Ga 4.544 2.624 5.773", "Sb 4.310 2.488 8.430", "Ga 2.096 3.714 9.410", "Sb 2.879 1.662 11.787", "Ga 0.676 2.894 12.815", "Sb 0.711 2.914 15.473", "Ga 2.879 4.166 16.365", "Sb 2.886 4.170 19.024", "Ga 2.886 1.666 19.913"]}}, "perfect_crystal_r2SCAN": {"space_group": "F-43m (216)", "unstrained_cell_to_which_the_indices_refer": {"a_ang": 6.132, "b_ang": 6.132, "c_ang": 6.132, "alpha": 90.0, "beta": 90.0, "gamma": 90.0}, "bulk_modulus_at_fixed_shape_and_sites_GPa": 54, "unstrained_gap_eV": 0.42, "atoms": [{"element": "Sb", "neighbours_ang": "4 Ga at 2.655", "bader_charge_e": -0.37}, {"element": "Ga", "neighbours_ang": "4 Sb at 2.655", "bader_charge_e": 0.38}]}, "notes_on_the_results": {"doubts": ["In HSE06 the DFT code warned of gap_may_close. That is a numerical caution on a cell with little or no gap, and not a finding."]}, "run_times": ["r²SCAN relaxation of the perfect crystal, in the DFT code (2 atoms): 9 s on 8 vCPUs (AMD EPYC).", "a search of paths of slip on the learned potential PET-MAD (8 atoms): 23 s on 16 vCPUs (AMD EPYC).", "r²SCAN single points of the perfect crystal, in the DFT code (12 atoms): 140 s on 8 vCPUs (AMD EPYC).", "r²SCAN relaxations and single points along a slip, in the DFT code, 3 runs (12 atoms): 150 to 2,367 s each on 16 vCPUs (AMD EPYC 9755, Intel Xeon, Intel Xeon 6975P-C).", "HSE06 single points on r²SCAN's structures, in the DFT code (12 atoms): 407 s on 16 vCPUs (Intel Xeon).", "PBEsol search for the perfect crystal's volume, in the DFT code (2 atoms): 5 s on 8 vCPUs (AMD EPYC).", "PBEsol single points on r²SCAN's structures, in the DFT code (12 atoms): 112 s on 16 vCPUs (Intel Xeon).", "LDA search for the perfect crystal's volume, in the DFT code (2 atoms): 4 s on 8 vCPUs (AMD EPYC).", "LDA single points on r²SCAN's structures, in the DFT code (12 atoms): 127 s on 16 vCPUs (AMD EPYC 9755)."]}